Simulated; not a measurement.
{"film": "amorphous In₂O₃", "defect": "one added O", "series": "Added O atoms in amorphous In₂O₃, from site to site", "method": "Plane-wave PAW DFT in our DFT code, at the one k-point (¼, ¼, ¼) and at the film's own fixed lattice. r²SCAN found the structures, with the middle of a smooth cutoff at 330 eV in the searches and then at 540 eV. HSE06, DD-PBE0 and HISS are single points at those structures, at 510 eV. DD-PBE0 has 1/ε∞ = 0.243 of exact exchange, by the film's calculated ε∞, and HISS is a double range-separated hybrid. An even number of electrons was relaxed without spin, and then tested for a lower magnetic state in r²SCAN, but in the hybrids only at a peroxide's saddles with a narrow gap. \"HSE06, relaxed\" is no single point, but has each structure converged again in HSE06. At each charge DFT relaxed starting structures about the site. Where a first round of those gave a form of the wanted sort, with an even number of electrons, a learned potential proposed more. The lowest form of that sort was taken, which needn't be the lowest in the cell. Where hops were searched, it then settled, step by step, into any lower minimum that it reaches with its charge kept, either over less than 0.2 eV or, if that minimum is no hop away, by a way no higher than its lowest hop. The film wasn't annealed about it. At −2 the added O is an oxide ion like the rest, and is taken to be the one that is left over when all O are matched to the perfect film's sites by the least movement. At 0 two O are bonded, as a peroxide. The first starts lay within about 3.5 Å of the chosen O, and were followed wherever they relaxed to. The charge −1, which has one hole within 4.2 Å of the added O, was searched from their forms. A single hole counts as trapped if two atoms have at least 0.45 of its spin in r²SCAN, by Hirshfeld's moments. r²SCAN tends to spread a hole, and to distort the film too little about it. It may find none where a hybrid would, and the hybrids' single points may bind one too weakly. That, or a missed form, would make the correlation energy U too low. So a hole was also relaxed in HSE06 directly, with the metals pushed back from one O near the defect, and the spin set there. It began from r²SCAN's lowest minimum, or from the form with no hole, and r²SCAN's starts may include its result. In \"HSE06, relaxed\", levels and comparisons between sites take the lower of the two forms, unless that hole went over 4.2 Å away. Where it's over 0.1 eV the lower, those comparisons leave out the other methods' values that involve this charge, as a film's means always do. They leave out those values in every method where HSE06's hole didn't stay at the defect, and r²SCAN's lies over 0.2 eV above one that spread or went elsewhere. A hop moves the defect by over 1.5 Å, or changes which anions are bonded to each other. It keeps its charge all the way, and in r²SCAN has a barrier back of at least 0.15 eV. Ways on which the charge leaves for a band weren't aimed at, and don't count. An oxide ion often moves by pushing on the next, so any O within 3 Å of it may make that move. But where the spare's own place moves no more than 1.5 Å, it's called a rearrangement, and isn't ranked among the ion's hops. A peroxide's paths were searched without spin, so a lower one on which its two holes part would be missed. A hop's barrier is r²SCAN's highest saddle over the start, with no zero-point energy or correction for images. Where it has several, those within 0.1 eV of that one were tested too, and some lower ones, as where its prefactor is large. So was every saddle at which a peroxide's bond is over 1.6 Å long, or shared with a third O, as the hybrids raise those. Its rate adds the waiting time over any of them that lengthens the wait by a quarter or more in some method. An untested one may still be the slowest. A rate is along that one way, and counts no time in any minimum but the start. A hop's end may fall further. A single hop may be undone, so these aren't the activation energies of diffusion. Climbing-image nudged elastic bands (NEBs) ran towards the likeliest neighbouring minima. A saddle was sought at each hump, and any that converged was relaxed down both sides, until saddles, or NEBs with no hump, joined the two ends, or a few rounds had run. The lowest hops found are given, with each sort of end in turn. Rates are from harmonic transition-state theory with quantum modes and no thermal expansion, times Skodje and Truhlar's tunnelling factor for a parabolic barrier. A prefactor is one saddle's rate divided by exp(−barrier/kT), so it includes the zero-point energy, which the barrier leaves out. Every method's rate has r²SCAN's prefactor, in which any other mode within 15 cm⁻¹ of zero counts as 15. The modes are the whole cell's, at the lower cutoff. Structures and charges are r²SCAN's. A way that was still unjoined after a few rounds of NEBs was dropped, unless those put it under every joined hop, in which case more were run. In, Ga and Zn count as bonded to O, F or N within 2.65, 2.35 and 2.5 Å, and to Cl within 0.35 more. Two anions are bonded within 2.1 Å, or 2.3 with Cl. A metal's count of O leaves out an added O₂. Its bond to O is broken or made if it passes that length by 0.15 Å on both sides.", "film's_making": "The film is modelled by 7 cubic, periodic and stoichiometric cells of 180 atoms, with no surface and no hydrogen of their own. A learned potential cooled each from a melt, at 30 K/ps from 1,900 to 700 K, at no pressure. Most compositions were cooled more slowly, but those like this one then tend to crystallise. 5 more of this film's cells were dropped for beginning to crystallise. r²SCAN relaxed the cells to zero pressure, though a cube keeps a shear stress of about 1 GPa, and aged them: it put a vacancy (neutral, and +2) or a proton at each O, or a hydride beside each metal atom, relaxed, undid that and relaxed again, and kept any form that was over 0.04 eV lower with no O–O or metal–metal bond. A wider search can still find lower ones. A sputtered or ALD film isn't made so, and its structure may differ.", "known_errors": "At 14 sites of seven such defects in two compositions, r²SCAN's search was repeated with about twice the starts and paths. Two, of F and Cl in an O's place, found lower starts and hadn't ended. Of the others' 14 lowest barriers, eight stayed within 0.05 eV, and six fell, by 3 to 23%, so a lower hop is often missed. Converged again in cells four times as large, in r²SCAN at the lower cutoff, 13 barriers moved by 0.06 eV (root mean square; 4% of their mean), and one of them by about 20%. Another, which moves 26 atoms, didn't converge there. At the same structures, 94 r²SCAN barriers, none of them O₂'s, differed in VASP by 0.05 eV (root mean square; 4% of their mean), and the oxide ion's by 9%. Against the RPA at the same structures, 131 barriers of F, Cl, N₂ and the oxide ion differed by 8% in r²SCAN, 4% in HSE06, 5% in DD-PBE0 and 14% in HISS (root mean squares, over their mean of 1.3 eV). But 31 of a peroxide were on average 5% under the RPA's in r²SCAN, and 28% over it in HSE06, 33% in DD-PBE0 and 55% in HISS. These defects' prefactors weren't tested, and nor was the harmonic approximation.", "lab_check": "We know of no measured barrier or rate that is surely this defect's, so these values are unchecked.", "cell": {"atoms": "In72 O108", "side_Å": 13.44, "film's_density_g/cm³": 6.77}, "site": "cell 4, site 116, an O that was chosen at random, apart from its cell's others", "charges": [{"charge": "−2", "start": {"it_is": "an oxide ion", "its_anions": [{"atom": "O", "its_metals_(and_how_many_O_each_has)": "In at 2.02 Å (5 O), In at 2.05 Å (6 O), In at 2.08 Å (6 O)", "Bader_charge_e": -1.29}]}, "other_charges'_lowest_forms,_with_electrons_at_the_conduction_edge": {"0": {"away_Å": 7.5, "over_this_start,_with_that_move_but_no_barrier_eV": {"r²SCAN": 0.5, "HSE06": 0.86, "DD-PBE0": 1.4, "HISS": 1.93, "HSE06, relaxed": 0.97}}, "−1": {"away_Å": 2.6, "over_this_start,_with_that_move_but_no_barrier_eV": {"r²SCAN": 0.39, "HSE06": 0.76, "DD-PBE0": 1.03, "HISS": 1.36, "HSE06, relaxed": 0.82}}}, "search": "22 relaxations at neighbouring places, 20 NEBs and 21 saddles, some of which may be the same", "hops": [{"hop": "the spare oxide ion moves on", "the_spare's_place_moves,_whichever_O_takes_it,_by_Å": 3.94, "saddles_on_the_way": 2, "film's_change": {"furthest_move": "O by 1.61 Å", "move_over_0.5_Å": "12 O and 7 In", "bonds_broken": "9 In–O", "bonds_made": "12 In–O"}, "saddle": {"its_unstable_mode_moves_most": "O", "moving_O's_metals": "In at 2.10 Å (5 O), In at 2.19 Å (6 O), In at 2.22 Å (6 O)", "atoms_within_3.5_Å_of_the_moving_O_xyz": "O 0.00 0.00 0.00; In -1.57 -1.29 -0.53; In 0.04 1.09 -1.89; In 0.69 0.44 2.06; In 1.97 -1.97 -0.23; O 2.33 -0.61 1.42; O 0.11 -2.42 -1.47; O -1.37 0.86 2.34; In -2.16 1.80 0.52; O -1.62 -0.25 -2.39; O -0.87 2.67 -0.86; O -3.04 -0.20 0.51; O 0.96 2.52 1.54; O 2.01 2.14 -1.58; O -1.34 -2.31 2.19", "imaginary_wavenumber_cm⁻¹": 80}, "end": {"it_is": "an oxide ion", "its_anions": [{"atom": "O", "its_metals_(and_how_many_O_each_has)": "In at 2.03 Å (5 O), In at 2.16 Å (5 O), In at 2.16 Å (5 O)", "Bader_charge_e": -1.28}]}, "end_over_the_start_eV": {"r²SCAN": 0.3, "HSE06": 0.29, "DD-PBE0": 0.3, "HISS": 0.29, "HSE06, relaxed": 0.35}, "barrier_eV": {"r²SCAN": 0.63, "HSE06, relaxed": 0.59}, "barrier's_range_across_methods": {"eV": 0.09, "percent_of_their_mean": 16}, "zero-point_change_eV": 0.02, "other_saddles_that_slow_it": [{"over_r²SCAN's_highest_eV": {"r²SCAN": -0.03, "HSE06": 0.09, "DD-PBE0": 0.08, "HISS": 0.22}, "imaginary_wavenumber_cm⁻¹": 73, "zero-point_change_eV": -0.02, "prefactor_THz": {"100 °C": 7.6, "250 °C": 7.2, "400 °C": 7.1}}], "rates": {"100 °C": {"prefactor_THz": 0.87, "log10_of_the_rate_per_second": {"r²SCAN": 3.4, "HSE06": 3.7, "DD-PBE0": 3.7, "HISS": 2.6, "HSE06, relaxed": 3.4}, "range_in_decades": 1.1}, "250 °C": {"prefactor_THz": 0.98, "log10_of_the_rate_per_second": {"r²SCAN": 5.9, "HSE06": 6.1, "DD-PBE0": 6.1, "HISS": 5.5, "HSE06, relaxed": 6.0}, "range_in_decades": 0.6}, "400 °C": {"prefactor_THz": 1.0, "log10_of_the_rate_per_second": {"r²SCAN": 7.2, "HSE06": 7.5, "DD-PBE0": 7.4, "HISS": 7.1, "HSE06, relaxed": 7.3}, "range_in_decades": 0.4}}, "notes": ["Its rates count the other saddle given too, while the barrier and the prefactor beside them are those of r²SCAN's highest alone. A height over it is from single points at both saddles, as the search left them, with spin tested only at a narrow gap. Relaxed HSE06 takes HSE06's.", "Much of the cell rearranges on the way, so its barrier and prefactor may depend strongly on the cell's size."]}, {"hop": "the spare oxide ion moves on", "the_spare's_place_moves,_whichever_O_takes_it,_by_Å": 3.85, "saddles_on_the_way": 1, "film's_change": {"furthest_move": "O by 1.60 Å", "move_over_0.5_Å": "9 O and 3 In", "bonds_broken": "8 In–O", "bonds_made": "12 In–O"}, "saddle": {"its_unstable_mode_moves_most": "O", "moving_O's_metals": "In at 2.07 Å (5 O), In at 2.12 Å (5 O), In at 2.14 Å (5 O)", "atoms_within_3.5_Å_of_the_moving_O_xyz": "O 0.00 0.00 0.00; In 1.36 1.45 0.57; In -2.08 -0.16 -0.35; In 1.08 -1.30 -1.30; O -1.04 -1.94 -1.07; O 2.46 0.35 -0.93; O -1.95 1.94 -0.17; In -0.62 -2.51 1.15; O 0.72 1.24 2.47; O 1.25 -1.94 1.89; O -2.08 0.56 -2.42; In -1.25 2.55 -1.97; O 0.81 -0.77 -3.30; O -1.37 -1.43 2.88", "imaginary_wavenumber_cm⁻¹": 83}, "end": {"it_is": "an oxide ion", "its_anions": [{"atom": "O", "its_metals_(and_how_many_O_each_has)": "In at 2.02 Å (6 O), In at 2.09 Å (6 O), In at 2.11 Å (5 O)", "Bader_charge_e": -1.28}]}, "end_over_the_start_eV": {"r²SCAN": 0.43, "HSE06": 0.38, "DD-PBE0": 0.38, "HISS": 0.34, "HSE06, relaxed": 0.4}, "barrier_eV": {"r²SCAN": 0.89, "HSE06": 0.79, "DD-PBE0": 0.79, "HISS": 0.73, "HSE06, relaxed": 0.79}, "barrier's_range_across_methods": {"eV": 0.16, "percent_of_their_mean": 20}, "zero-point_change_eV": 0.04, "rates": {"100 °C": {"prefactor_THz": 0.2, "log10_of_the_rate_per_second": {"r²SCAN": -0.7, "HSE06": 0.7, "DD-PBE0": 0.7, "HISS": 1.4, "HSE06, relaxed": 0.6}, "range_in_decades": 2.1}, "250 °C": {"prefactor_THz": 0.24, "log10_of_the_rate_per_second": {"r²SCAN": 2.8, "HSE06": 3.8, "DD-PBE0": 3.8, "HISS": 4.3, "HSE06, relaxed": 3.7}, "range_in_decades": 1.5}, "400 °C": {"prefactor_THz": 0.27, "log10_of_the_rate_per_second": {"r²SCAN": 4.8, "HSE06": 5.5, "DD-PBE0": 5.5, "HISS": 5.9, "HSE06, relaxed": 5.5}, "range_in_decades": 1.2}}}], "barriers_of_the_other_hops_that_were_found,_in_r²SCAN_at_the_lower_cutoff_eV": [1.34, 1.47, 2.43], "notes": ["r²SCAN's search also met a minimum 1.05 eV under the start, with the defect 7.8 Å away and 11 of the atoms moved by over 0.5 Å.", "In r²SCAN, another charge's lowest form lies under the top of every hop that was found, so it may sooner change its charge. Doing so in place may take more."]}, {"charge": "0", "start": {"it_is": "a peroxide ion", "bonds": ["O–O at 1.504 Å"], "its_anions": [{"atom": "O", "its_metals_(and_how_many_O_each_has)": "In at 2.23 Å (6 O), In at 2.31 Å (6 O), In at 2.49 Å (6 O)", "Bader_charge_e": -0.73}, {"atom": "O", "its_metals_(and_how_many_O_each_has)": "In at 2.16 Å (6 O), In at 2.43 Å (7 O)", "Bader_charge_e": -0.73}]}, "other_charges'_lowest_forms,_with_electrons_at_the_conduction_edge": {"−1": {"away_Å": 7.6, "over_this_start,_with_that_move_but_no_barrier_eV": {"r²SCAN": -0.11, "HSE06": -0.1, "DD-PBE0": -0.37, "HISS": -0.57, "HSE06, relaxed": -0.15}}, "−2": {"away_Å": 7.5, "over_this_start,_with_that_move_but_no_barrier_eV": {"r²SCAN": -0.5, "HSE06": -0.86, "DD-PBE0": -1.4, "HISS": -1.93, "HSE06, relaxed": -0.97}}}, "search": "36 relaxations at neighbouring places, 27 NEBs and 33 saddles, some of which may be the same", "hops": [{"hop": "the O–O bond passes to another pair of O", "saddles_on_the_way": 3, "film's_change": {"furthest_move": "O by 2.94 Å", "move_over_0.5_Å": "4 O", "bonds_broken": "7 In–O", "bonds_made": "7 In–O"}, "saddle": {"its_unstable_mode_moves_most": "O", "bonds": ["O–O at 1.833 Å", "O–O at 2.074 Å"], "its_anions": [{"atom": "O", "its_metals_(and_how_many_O_each_has)": "In at 2.10 Å (6 O), In at 2.19 Å (6 O), In at 2.40 Å (7 O)", "Bader_charge_e": -0.97}, {"atom": "O", "its_metals_(and_how_many_O_each_has)": "In at 2.10 Å (5 O), In at 2.21 Å (6 O), In at 2.22 Å (6 O)", "Bader_charge_e": -1.09}, {"atom": "O", "its_metals_(and_how_many_O_each_has)": "In at 2.19 Å (6 O), In at 2.19 Å (7 O)", "Bader_charge_e": -0.66}], "moving_O's_metals": "In at 2.19 Å (6 O), In at 2.19 Å (7 O)", "atoms_within_3.5_Å_of_the_moving_O_xyz": "O 0.00 0.00 0.00; O 1.10 1.38 0.50; O -1.40 -1.45 -0.49; In -1.04 1.79 0.70; In 1.60 -0.86 1.22; O 1.42 -2.47 -0.40; In 2.18 1.46 -1.29; O -2.17 1.63 -1.11; O -2.55 0.50 1.47; O 0.27 -1.22 2.74; O 0.78 0.87 -2.87; In -3.14 -0.17 -0.99; In -0.22 -2.86 -1.71; O 3.35 -0.50 0.05; In -1.49 -0.28 3.11; In -1.08 1.75 -2.80", "imaginary_wavenumber_cm⁻¹": 296}, "end": {"it_is": "a peroxide ion", "bonds": ["O–O at 1.530 Å"], "its_anions": [{"atom": "O", "its_metals_(and_how_many_O_each_has)": "In at 2.27 Å (7 O), In at 2.55 Å (6 O), In at 2.56 Å (7 O)", "Bader_charge_e": -0.72}, {"atom": "O", "its_metals_(and_how_many_O_each_has)": "In at 2.17 Å (6 O), In at 2.26 Å (6 O), In at 2.35 Å (7 O)", "Bader_charge_e": -0.76}]}, "end_over_the_start_eV": {"r²SCAN": 0.47, "HSE06": 0.47, "DD-PBE0": 0.47, "HISS": 0.49}, "barrier_eV": {"r²SCAN": 0.88, "HSE06, relaxed": 1.21}, "barrier's_range_across_methods": {"eV": 0.64, "percent_of_their_mean": 53}, "zero-point_change_eV": -0.03, "rates": {"100 °C": {"prefactor_THz": 7.8, "log10_of_the_rate_per_second": {"r²SCAN": 1.1, "HSE06": -3.5, "DD-PBE0": -3.5, "HISS": -7.6, "HSE06, relaxed": -3.4}, "range_in_decades": 8.7}, "250 °C": {"prefactor_THz": 6.5, "log10_of_the_rate_per_second": {"r²SCAN": 4.4, "HSE06": 1.2, "DD-PBE0": 1.1, "HISS": -1.8, "HSE06, relaxed": 1.2}, "range_in_decades": 6.2}, "400 °C": {"prefactor_THz": 6.1, "log10_of_the_rate_per_second": {"r²SCAN": 6.2, "HSE06": 3.7, "DD-PBE0": 3.7, "HISS": 1.4, "HSE06, relaxed": 3.7}, "range_in_decades": 4.8}}, "notes": ["At the end, relaxing in HSE06 led to another structure, with a move of 0.9 Å, so that has no value."]}], "barriers_of_the_other_hops_that_were_found,_in_r²SCAN_at_the_lower_cutoff_eV": [1.16, 1.45, 1.85], "notes": ["r²SCAN's search also met a minimum 0.64 eV under the start, with the defect 5.0 Å away and 7 of the atoms moved by over 0.5 Å.", "In r²SCAN, HSE06, DD-PBE0, HISS and relaxed HSE06, another charge's lowest form lies under the top of every hop that was found, so it may sooner change its charge in a film that has free electrons. Doing so in place may take more."]}], "note_on_the_runs": "A run of rough relaxations has up to four, with the time of all and the steps of the longest.", "run_times": ["rough r²SCAN relaxations of a search, in our DFT code, 15 runs (181 atoms): 290 to 2,731 s each on 4 vCPUs (AMD EPYC, Intel Xeon).", "rough r²SCAN bands, with their saddles and descents, in our DFT code, 47 runs (181 atoms): 316 to 7,362 s each on 4 vCPUs (AMD EPYC, Intel Xeon).", "r²SCAN saddle search and single point, in our DFT code, 3 runs (181 atoms): 510 to 541 s each on 8 vCPUs (AMD EPYC, Intel Xeon).", "single points in HSE06, DD-PBE0, HISS, with the search for lower states, in our DFT code, 6 runs (181 atoms): 745 to 1,203 s each on 16 vCPUs (AMD EPYC).", "HSE06 saddle search and single point, in our DFT code, 2 runs (181 atoms): 1,009 to 1,959 s each on 16 vCPUs (AMD EPYC).", "r²SCAN relaxation and single point, in our DFT code, 3 runs (181 atoms): 209 to 679 s each on 8 vCPUs (AMD EPYC, Intel Xeon).", "HSE06 relaxation and single point, in our DFT code, 3 runs (181 atoms): 446 to 621 s each on 16 vCPUs (AMD EPYC).", "the whole cell's rough r²SCAN force constants, by finite differences, in our DFT code, 6 runs (181 atoms): 223 to 263 s each on one H100.", "HSE06 saddle search and single point, in our DFT code (181 atoms): 47 s on one H100.", "single points in r²SCAN, HSE06, DD-PBE0, HISS, with the search for lower states, in our DFT code, 2 runs (181 atoms): 39 to 46 s each on one H100."]}